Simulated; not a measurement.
{"reaction": "Hf(CH3)2Cp2 + Si(OH)(OSiH3)3 → Hf(CH3)2Cp(OH) + Si(OSiH3)3(cyclo[CHCHCHCHCH])", "site": "Si(OH)(OSiH3)3 stands for a lone silanol. The surface is silica.", "what": "Exchange. It breaks Hf–C and Si–O, and makes Hf–O and Si–C.", "abbreviations": {"Cp": "cyclopentadienyl, C5H5"}, "about": "In area-selective deposition, unwanted growth often starts at a few sites or flaws of the surface that should stay bare. This is one first reaction at such a site, of a precursor, a fragment of one, an inhibitor, a co-reactant or a by-product. The second reactant is a small molecule that stands for one site of a surface, and its other groups only cap the bonds that would go on into the solid. It's free in the gas, so it lacks the solid's stiffness, crowding and neighbouring sites, and a cap that bends round and binds can set a value or a trend. Each molecule is taken as a monomer, though some dimerise, as many of Al's do. The entropies and rates are those of two free molecules, so they don't give a chance of sticking to a surface. The reaction was listed by rule, so the same pair may react faster in another way, and its molecules may never have been made. A complex may be held by a cap, and needn't be the lowest. Formulas show which atoms were joined at the start, and no multiple bonds.", "method": {"program": "PySCF 2.15.1, in Gaussian basis sets with density fitting. Elements beyond Kr have scalar-relativistic core potentials, and lighter ones no relativity.", "search": "The learned potential OrbMol-v2 searched each molecule's shapes, conformers and spins. It sought the path from random guesses with the bonds half made, and by drawing the free molecules together, and followed each saddle down on both sides. Isomers of one complex are taken to interconvert freely.", "structures": "The lowest few forms of each molecule and the lowest path's saddles were relaxed in ωB97X-D3(BJ), in def2-TZVP with def2-SVP on C and H. So were that path's intermediates, and the reactants' complex and the deepest one where the potential binds them by over 34 kJ/mol, in one whole spin. That functional also gave the harmonic vibrations (by finite differences), the dipoles, the Mayer bond orders and the Hirshfeld charges, whose free atoms are spherical, spin-restricted Hartree–Fock ones.", "energies": "Single points on those structures in def2-TZVPD, with no counterpoise correction. ωB97M-V is the main method, and each molecule has the spin that is lowest in it. Open shells are unrestricted, and so is a singlet saddle, pair's complex or molecule with a partly filled d shell, where ωB97X-D3(BJ) finds that lower. Those states were tested for stability only in that functional, from which the others start. The d⁰ molecules of Cr, Ru and Os were tested too, unless a doubt says otherwise, but are taken as open shells only where all four functionals prefer that by 8 kJ/mol or more, since exact exchange favours it. Other singlet molecules are restricted and untested. r²SCAN has no exact exchange, and usually puts barriers too low. Spin–orbit coupling is left out, but for the levels of free O, OH and halogen atoms, which are from separate first-order PBE0 runs in our DFT code.", "thermal_terms": "Ideal gases at 1 bar, of rigid rotors with unscaled harmonic vibrations, each in one conformer. The entropy of modes under about 100 cm⁻¹ is damped by Grimme's formula. All the methods share these terms."}, "known_errors": ["Against measurements on small molecules, ωB97M-V missed three of our five marks. Its reaction enthalpies are off by 7 kJ/mol on average (8%) in 27 cases with no transition metal, which passed, and by 20 (24%) in 14 with one, which missed. Its 16 rates of abstraction are off threefold on average, which passed. Its 12 other rates are off twentyfold, and their changes between like cases by 106%, which missed. The worst are its only two of transition metals: Ti(NMe2)4 with NH3 is ten million times too slow, for no known reason, and Fe(CO)4 with H2, which changes spin, 20,000 times too fast. Its 20 activation energies are off by 7 kJ/mol (42%), which missed. In that order CCSD(T), which lacks that Ti case, is off by 6%, 16%, elevenfold, eightfold and 21%. Four more cases have no calculated rate. Nearly all the rates are of silanes and germanes, and none is of Mo, W, Ru, Rh or Ir, nor of an exchange between centres, a silylation, an addition to an oxo or a transfer of O.", "In 47 random cases with a rate, most of them small, a separate search from other random starts gave one over ten times higher in 1 (2%), by 300,000 times, and over ten times lower in 2.", "DFT refines only the potential's lowest saddle for a stage, unless that fails. ", "No site's model was checked against a measurement on a surface. So a small difference between two sites may be chance."], "molecules": {"Hf(CH3)2Cp2": {"spin": "singlet", "reacting_bonds": ["Hf–C 2.50 Å, order 0.35; summed over that group's 5 donor atoms, 1.67"], "charges_e": ["Hf +0.53"], "dipole_D": 1.9, "symmetry_number": 2}, "Si(OH)(OSiH3)3": {"spin": "singlet", "reacting_bonds": ["Si–O 1.63 Å, order 1.34"], "charges_e": ["Si +0.61"], "dipole_D": 0.85, "symmetry_number": 1}, "Hf(CH3)2Cp(OH)": {"spin": "singlet", "reacting_bonds": ["Hf–O 1.93 Å, order 1.07"], "charges_e": ["Hf +0.66"], "dipole_D": 2.06, "symmetry_number": 1}, "Si(OSiH3)3(cyclo[CHCHCHCHCH])": {"spin": "singlet", "reacting_bonds": ["Si–C 1.87 Å, order 0.98"], "charges_e": ["Si +0.56"], "dipole_D": 0.71, "symmetry_number": 1}}, "reaction_enthalpy_at_298_K_kJ_mol": {"ωB97M-V": 102.6, "PW6B95-D3(BJ)": 110.3, "PBE0-D3(BJ)": 97.1, "r²SCAN-D4": 95.6, "range": "14.7 kJ/mol, 14% of their mean size", "signs": "agree"}, "of_which_zero_point_kJ_mol": -9.4, "reaction_entropy_at_298_K_J_mol_K": 18.5, "ωB97M-V_reaction_free_energy_at_1_bar_kJ_mol": {"100 °C": 95.5, "200 °C": 93.2, "300 °C": 90.7, "400 °C": 88.1}, "paths": [{"whole_spin": "singlet", "tries": 224, "path": "The lowest found, which DFT didn't confirm whole, so it has no rate. A lower one may exist.", "stages": [{"no_saddle_in_DFT": "The potential has one between the reactants' complex and the products' complex. DFT converged no saddle from it.", "electronic_energy_of_the_potentials_saddle_over_the_free_reactants_kJ_mol": {"ωB97M-V": 126.1, "PW6B95-D3(BJ)": 128.0, "PBE0-D3(BJ)": 123.6, "r²SCAN-D4": 121.3, "range": "6.7 kJ/mol, 5% of their mean size", "signs": "agree"}}], "lowest_complexes_found": [{"what": "the reactants' complex", "enthalpy_over_the_free_reactants_at_298_K_kJ_mol": {"ωB97M-V": -31.8, "PW6B95-D3(BJ)": -34.5, "PBE0-D3(BJ)": -33.0, "r²SCAN-D4": -29.3, "range": "5.2 kJ/mol, 16% of their mean size", "signs": "agree"}, "entropy_at_298_K_J_mol_K": -201.9, "parting": ["Hf–C 2.49 Å, order 0.38; summed over that group's 5 donor atoms, 1.74", "Si–O 1.62 Å, order 1.34"], "forming": ["Hf–O 4.06 Å, order 0.00", "Si–C 3.83 Å, order 0.00"], "charge_on_the_first_reactants_atoms_e": 0.06}]}], "run_times": ["search over shapes, conformers and spins, with the learned potential OrbMol-v2, 2 runs (26 to 29 atoms): 172 to 193 s each on 16 vCPUs (AMD EPYC).", "ωB97X-D3(BJ) relaxations and vibrations, and single points in four functionals, in PySCF, 2 runs (21 to 29 atoms): 1,638 to 4,411 s each on 8 vCPUs (AMD EPYC, Intel Xeon).", "search over shapes, conformers and spins, with the learned potential OrbMol-v2, 2 runs (18 to 21 atoms): 70 to 78 s each on 4 vCPUs (AMD EPYC).", "ωB97X-D3(BJ) relaxations and vibrations, and single points in four functionals, in PySCF, 2 runs (18 to 26 atoms): 841 to 2,479 s each on 16 vCPUs (AMD EPYC).", "search for a reaction's path, with the learned potential OrbMol-v2 (47 atoms): 9,485 s on 16 vCPUs (AMD EPYC).", "a saddle search in PySCF, with no result as it passed its time limit: 60,004 s on 32 vCPUs (AMD EPYC).", "ωB97X-D3(BJ) saddle search and vibrations, and single points in four functionals, in PySCF (47 atoms): 40,124 s on 60 vCPUs (AMD EPYC).", "ωB97X-D3(BJ) relaxation of a complex, its vibrations, and single points in four functionals, in PySCF (47 atoms): 35,394 s on 32 vCPUs (AMD EPYC).", "search for a reaction's path, with the learned potential OrbMol-v2 (47 atoms): 3,976 s on 32 vCPUs (AMD EPYC)."]}